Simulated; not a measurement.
{"formula": "AgScW2O8", "space_group": "C2/c", "property": "phonon spectrum", "method": {"name": "harmonic phonons by finite displacements in r²SCAN", "program": "The DFT code for the forces and phonopy 4.13 for the interpolation, with our own scripts for the force constants and sums", "known_error": "In our tests of r²SCAN on insulators without moments, the highest optical frequency at Γ, without any longitudinal shift, was typically 1.3% from the measured one (91 crystals) and the entropy at 298 K 1.2% (62), with nine in ten within about 6 and 4%, but one soft polar mode was 30% too low."}, "notes": ["The force constants are from frozen waves at 6 distinct wavevectors, on a superlattice that is at least 10 Å across.", "The LO–TO splitting is from Born charges and ε∞ found by perturbation theory with r²SCAN.", "The optical frequencies at Γ are without the shift of the longitudinal modes.", "The sums over the modes are given whether or not the crystal survives to each temperature, and leave out anharmonicity and thermal expansion.", "An instability between the calculated wavevectors could be missed, as could a weak one to a uniform strain.", "The Debye temperature is that of a Debye spectrum with the same mean frequency, and can lie far from the usual one, which rests on the sound waves.", "The dispersion's lines are in the reciprocal axes of the conventional cell, and run from Γ up to the wave that doubles the primitive cell. A point with * is interpolated, which is least sure for the lowest branches, and can make a real mode imaginary. At ζ = 0 the longitudinal modes have their shift for that direction.", "Wavevectors q are in the reciprocal axes of the conventional cell.", "The values leave out spin–orbit coupling.", "The remaining notes are on the crystal's structure and ground state.", "r²SCAN puts Cu's and Ag's filled d levels too high, so such a compound's gap is typically 0.8 to 1.5 eV too narrow, and can close."], "structure": {"cell": {"a": 9.889, "b": 11.851, "c": 5.044, "beta": 90.28}, "sites": [["Ag", "4e", 0, 0.1498, 0.25], ["Sc", "4e", 0, 0.6675, 0.25], ["W", "8f", 0.246, 0.4111, 0.2594], ["O", "8f", 0.1197, 0.3279, 0.0941], ["O", "8f", 0.135, 0.1932, 0.638], ["O", "8f", 0.138, 0.4387, 0.5722], ["O", "8f", 0.1575, 0.0398, 0.0387]], "relaxed_in": "r²SCAN", "starting_structure": "a guess, made by putting other elements into another crystal's structure, and relaxing or resizing it with learned potentials"}, "values": {"has_imaginary_modes": false, "highest_frequency_cm-1": 919, "optical_frequencies_at_gamma_cm-1": [57, 64, 74, 89, 90, 96, 104, 108, 108, 115, 118, 145, 149, 153, 174, 178, 178, 209, 218, 222, 236, 236, 242, 244, 246, 246, 255, 256, 260, 282, 293, 294, 302, 306, 324, 327, 327, 341, 353, 356, 375, 377, 388, 405, 406, 429, 434, 436, 451, 494, 511, 527, 548, 563, 604, 651, 659, 672, 674, 678, 690, 758, 761, 768, 873, 875, 887, 887, 908], "highest_longitudinal_frequency_at_gamma_cm-1": 912, "frequencies_at_zone_boundary_cm-1": {"q = (1/2, 1/2, 0)": [38, 49, 50, 62, 78, 79, 86, 87, 93, 94, 107, 109, 119, 128, 144, 150, 152, 160, 184, 197, 201, 213, 222, 224, 227, 237, 240, 250, 253, 258, 268, 279, 280, 290, 298, 301, 302, 317, 327, 338, 355, 362, 374, 378, 382, 385, 411, 413, 422, 439, 444, 464, 490, 510, 543, 550, 575, 582, 654, 659, 676, 682, 686, 705, 760, 762, 844, 853, 888, 899, 908, 909], "q = (1, 0, 0)": [39, 59, 62, 66, 68, 77, 95, 96, 96, 102, 104, 109, 114, 130, 141, 144, 149, 157, 197, 199, 200, 207, 218, 226, 233, 238, 247, 249, 253, 260, 266, 278, 279, 282, 288, 289, 307, 318, 322, 355, 357, 363, 376, 377, 395, 396, 403, 410, 422, 424, 453, 484, 486, 514, 531, 550, 563, 584, 640, 664, 669, 682, 701, 745, 750, 759, 778, 879, 881, 901, 910, 919], "q = (1, 0, 1/2)": [63, 63, 76, 76, 81, 81, 85, 85, 104, 104, 119, 119, 129, 129, 164, 164, 171, 171, 183, 183, 208, 208, 211, 211, 234, 234, 240, 240, 243, 243, 273, 273, 288, 288, 297, 297, 326, 326, 329, 329, 349, 349, 369, 369, 392, 392, 405, 405, 427, 427, 449, 449, 520, 520, 524, 524, 616, 616, 638, 638, 690, 690, 701, 701, 776, 776, 819, 819, 881, 881, 909, 909], "q = (0, 0, 1/2)": [67, 67, 77, 77, 83, 83, 90, 90, 98, 98, 111, 111, 116, 116, 148, 148, 173, 173, 198, 198, 208, 208, 213, 213, 223, 223, 246, 246, 250, 250, 287, 287, 298, 298, 304, 304, 318, 318, 329, 329, 339, 339, 360, 360, 384, 384, 410, 410, 430, 430, 441, 441, 515, 515, 526, 526, 612, 612, 658, 658, 691, 691, 713, 713, 771, 771, 823, 823, 881, 881, 898, 898], "q = (1/2, 1/2, 1/2)": [70, 70, 77, 79, 82, 82, 87, 90, 95, 98, 98, 113, 128, 131, 154, 167, 167, 171, 194, 198, 203, 205, 212, 219, 227, 228, 228, 231, 246, 270, 271, 279, 284, 296, 302, 309, 314, 324, 327, 339, 346, 352, 355, 362, 385, 395, 400, 412, 424, 435, 439, 446, 515, 516, 527, 527, 615, 617, 644, 645, 685, 690, 709, 745, 761, 762, 786, 861, 881, 881, 884, 913]}, "dispersion_cm-1": {"(ζ, 0, 0)": {"ζ = 0": [0, 0, 0, 57, 64, 74, 89, 90, 100, 104, 108, 109, 115, 118, 145, 149, 153, 174, 178, 182, 209, 218, 222, 236, 236, 243, 244, 245, 246, 256, 258, 273, 282, 293, 294, 306, 324, 327, 327, 341, 342, 353, 356, 377, 388, 393, 405, 406, 434, 436, 449, 451, 494, 511, 543, 548, 576, 604, 651, 659, 672, 677, 678, 690, 761, 768, 873, 875, 880, 887, 897, 908], "ζ = 1/2*": [36, 43, 60, 61, 73, 78, 80, 85, 94, 95, 108, 114, 118, 128, 145, 149, 150, 152, 189, 192, 210, 212, 217, 220, 234, 237, 244, 250, 251, 259, 264, 283, 284, 288, 292, 294, 315, 319, 328, 341, 346, 361, 376, 379, 384, 400, 402, 409, 429, 432, 448, 461, 490, 509, 544, 550, 577, 582, 650, 660, 673, 686, 692, 698, 760, 763, 830, 879, 880, 898, 907, 909], "ζ = 1": [39, 59, 62, 66, 68, 77, 95, 96, 96, 102, 104, 109, 114, 130, 141, 144, 149, 157, 197, 199, 200, 207, 218, 226, 233, 238, 247, 249, 253, 260, 266, 278, 279, 282, 288, 289, 307, 318, 322, 355, 357, 363, 376, 377, 395, 396, 403, 410, 422, 424, 453, 484, 486, 514, 531, 550, 563, 584, 640, 664, 669, 682, 701, 745, 750, 759, 778, 879, 881, 901, 910, 919]}, "(0, ζ, 0)": {"ζ = 0": [0, 0, 0, 57, 64, 74, 89, 90, 96, 104, 108, 108, 115, 119, 145, 149, 153, 175, 178, 178, 209, 222, 236, 236, 240, 242, 244, 245, 246, 255, 259, 260, 282, 293, 294, 302, 306, 327, 327, 327, 353, 356, 368, 375, 377, 388, 405, 423, 429, 434, 436, 480, 494, 527, 527, 548, 563, 604, 651, 661, 672, 674, 690, 758, 761, 768, 768, 875, 883, 887, 908, 912], "ζ = 1/2*": [21, 40, 60, 63, 65, 70, 84, 95, 96, 99, 110, 111, 117, 124, 144, 149, 149, 168, 186, 191, 201, 218, 223, 228, 236, 238, 244, 250, 254, 257, 261, 268, 283, 287, 288, 301, 309, 315, 322, 348, 352, 366, 371, 374, 385, 385, 412, 412, 422, 433, 444, 483, 490, 521, 529, 549, 563, 594, 648, 663, 666, 679, 696, 751, 756, 759, 777, 878, 885, 896, 904, 917], "ζ = 1": [39, 59, 62, 66, 68, 77, 95, 96, 96, 102, 104, 109, 114, 130, 141, 144, 149, 157, 197, 199, 200, 207, 218, 226, 233, 238, 247, 249, 253, 260, 266, 278, 279, 282, 288, 289, 307, 318, 322, 355, 357, 363, 376, 377, 395, 396, 403, 410, 422, 424, 453, 484, 486, 514, 531, 550, 563, 584, 640, 664, 669, 682, 701, 745, 750, 759, 778, 879, 881, 901, 910, 919]}, "(0, 0, ζ)": {"ζ = 0": [0, 0, 0, 57, 64, 74, 89, 90, 97, 104, 108, 108, 115, 118, 145, 149, 153, 174, 178, 179, 209, 218, 222, 236, 236, 244, 245, 246, 250, 256, 257, 276, 282, 293, 294, 306, 324, 327, 327, 341, 353, 356, 363, 377, 377, 388, 405, 406, 433, 434, 436, 451, 494, 511, 543, 548, 604, 651, 659, 664, 672, 678, 690, 700, 761, 768, 827, 873, 875, 887, 889, 908], "ζ = 1/4*": [46, 48, 65, 71, 77, 77, 87, 88, 99, 102, 107, 108, 111, 121, 139, 156, 157, 168, 187, 193, 208, 210, 223, 224, 227, 228, 246, 252, 258, 261, 268, 276, 286, 287, 304, 312, 323, 329, 329, 336, 339, 349, 361, 367, 381, 395, 397, 413, 425, 429, 441, 449, 499, 509, 537, 544, 601, 630, 653, 671, 680, 688, 702, 706, 766, 768, 825, 849, 879, 884, 891, 906], "ζ = 1/2": [67, 67, 77, 77, 83, 83, 90, 90, 98, 98, 111, 111, 116, 116, 148, 148, 173, 173, 198, 198, 208, 208, 213, 213, 223, 223, 246, 246, 250, 250, 287, 287, 298, 298, 304, 304, 318, 318, 329, 329, 339, 339, 360, 360, 384, 384, 410, 410, 430, 430, 441, 441, 515, 515, 526, 526, 612, 612, 658, 658, 691, 691, 713, 713, 771, 771, 823, 823, 881, 881, 898, 898]}}, "density_of_states": {"bin_width_cm-1": 50, "percent_of_modes": [1, 12, 8, 7, 11, 10, 8, 7, 7, 2, 5, 1, 3, 5, 2, 3, 1, 4, 2]}, "mean_frequency_cm-1": 368, "mean_frequency_by_element_cm-1": {"Ag": 97, "Sc": 259, "W": 192, "O": 460}, "debye_temperature_of_the_mean_frequency_K": 707, "widest_gap_cm-1": 12, "branch_groups": [{"branches": 56, "range_cm-1": [0, 551], "kinetic_energy_percent": {"O": 59, "W": 20, "Ag": 11, "Sc": 11}}, {"branches": 16, "range_cm-1": [563, 919], "kinetic_energy_percent": {"O": 94}}], "zero_point_energy_meV_per_atom": 68.5, "vibrational_free_energy_meV_per_atom": {"50 K": 68, "100 K": 66, "200 K": 56, "298 K": 38, "600 K": -52, "1000 K": -226}, "vibrational_entropy_J_per_K_mol_atoms": {"50 K": 1.8, "100 K": 5.9, "200 K": 14.0, "298 K": 20.8, "600 K": 35.5, "1000 K": 47.6}, "isochoric_heat_capacity_J_per_K_mol_atoms": {"50 K": 3.6, "100 K": 8.4, "200 K": 15.1, "298 K": 18.8, "600 K": 22.9, "1000 K": 24.1}, "isochoric_specific_heat_at_298_K_J_per_g_K": 0.347, "mean_on_site_force_constant_N_per_m": {"Ag": 70, "Sc": 206, "W": 743, "O": 249}, "rms_displacement_along_one_axis_at_298_K_Å": {"Ag": 0.103, "Sc": 0.079, "W": 0.071, "O": 0.091}, "rms_displacement_along_one_axis_at_0_K_Å": {"Ag": 0.043, "Sc": 0.042, "W": 0.028, "O": 0.056}, "rms_displacement_by_axis_at_298_K_Å": {"Ag": {"a": 0.098, "b": 0.113, "c": 0.098}, "Sc": {"a": 0.075, "b": 0.086, "c": 0.076}, "W": {"a": 0.076, "b": 0.075, "c": 0.06}, "O": {"a": 0.09, "b": 0.096, "c": 0.086}}}, "ground_state": {"method": "r²SCAN", "program": "dft", "energy_above_hull_meV_per_atom": 0, "magnetic_order": "none"}, "notes_on_the_results": {"notes": ["The zone's boundary is listed only where a wave doubles the cell. The softest mode there has 51% of its kinetic energy on W, 27% on Ag and 16% on O. Ag moves furthest."]}, "run_times": {"this_property": ["r²SCAN single point, 168 runs: from 13 s (24 atoms, 96 k-points) to 1.7 min (48 atoms, 48 k-points) on 16 vCPUs, summing to 2.1 h.", "r²SCAN DFPT permittivity and Born charges with their ground state (24 atoms, 54 k-points, further k-points of its own for the field's response): 28 s on 16 vCPUs (AMD EPYC).", "phonopy, phonon spectrum and thermal properties from given force constants (24 atoms): 5 s on 4 vCPUs (AMD EPYC).", "phonopy, phonon density of states from given force constants (24 atoms): 3 s on 4 vCPUs (AMD EPYC).", "phonopy, phonon dispersion from given force constants (24 atoms): 1 s on 4 vCPUs (AMD EPYC).", "Together these used 33 vCPU-hours."]}}